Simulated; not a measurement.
{"series": "Reactions with AlCl3 in the gas: exchange of ligands, by its Al–Cl, at a precursor's CH2CHCH2", "what_changes": "the precursor, which may be a fragment of one or the product of its earlier exchanges, and may never have been made", "about": "These values are gathered from the members' own records, and the series may have further members that aren't given here. A pair of members is compared in the methods that have both. The methods disagree on it if two put it in opposite orders, each by more than any stated margin, and it's otherwise too close to tell if one is within that margin. Signs are counted likewise. A percentage is null where the mean size is within the margin. Agreement between methods doesn't show that they're right.", "quantities": [{"quantity": "the reaction's enthalpy at 298 K, in kJ/mol", "methods_and_checks": ["Single points in def2-TZVPD in PySCF, on ωB97X-D3(BJ) structures (or in a few cases ωB97X-V's) that the learned potential OrbMol-v2 proposed, with harmonic thermal terms. Each is one reaction of free molecules in the gas, which was listed by rule, and the pair may react faster in another way. Against measurements on small molecules, ωB97M-V missed three of our five marks. Its reaction enthalpies are off by 7 kJ/mol on average (8%) in 27 cases with no transition metal, which passed, and by 20 (24%) in 14 with one, which missed. Its 16 rates of abstraction are off threefold on average, which passed. Its 12 other rates are off twentyfold, and their changes between like cases by 106%, which missed. The worst are its only two of transition metals: Ti(NMe2)4 with NH3 is ten million times too slow, for no known reason, and Fe(CO)4 with H2, which changes spin, 20,000 times too fast. Its 20 activation energies are off by 7 kJ/mol (42%), which missed. In that order CCSD(T), which lacks that Ti case, is off by 6%, 16%, elevenfold, eightfold and 21%. Four more cases have no calculated rate. Nearly all the rates are of silanes and germanes, and none is of Mo, W, Ru, Rh or Ir, nor of an exchange between centres, a silylation, an addition to an oxo or a transfer of O."], "members": [{"member": "Co(CH2CHCH2)(CO)3 + AlCl3 → CoCl(CO)3 + Al(CH2CHCH2)Cl2 (CoCl(CO)3 as a triplet)", "note": "Its own record has doubts.", "ωB97M-V": 51.4, "PW6B95-D3(BJ)": 57.4, "PBE0-D3(BJ)": 66.7, "r²SCAN-D4": 128.7}, {"member": "Ir(CH2CHCH2)(CO)3 + AlCl3 → IrCl(CO)3 + Al(CH2CHCH2)Cl2", "note": "Its own record has doubts.", "ωB97M-V": 77.1, "PW6B95-D3(BJ)": 68.9, "PBE0-D3(BJ)": 79.3, "r²SCAN-D4": 81.9}, {"member": "Mo(CH2CHCH2)4 + AlCl3 → Mo(CH2CHCH2)3Cl + Al(CH2CHCH2)Cl2", "note": "Its own record has doubts.", "ωB97M-V": 68.9, "PW6B95-D3(BJ)": 76.4, "PBE0-D3(BJ)": 65.9, "r²SCAN-D4": 64.0}, {"member": "Mo(CH2CHCH2)Cp(CO)2 + AlCl3 → MoCpCl(CO)2 + Al(CH2CHCH2)Cl2 (Cp is cyclopentadienyl, C5H5)", "ωB97M-V": 148.9, "PW6B95-D3(BJ)": 152.1, "PBE0-D3(BJ)": 156.6, "r²SCAN-D4": 152.3}, {"member": "Ni(CH2CHCH2)2 + AlCl3 → Ni(CH2CHCH2)Cl + Al(CH2CHCH2)Cl2", "note": "Its own record has doubts.", "ωB97M-V": 109.7, "PW6B95-D3(BJ)": 109.3, "PBE0-D3(BJ)": 110.0, "r²SCAN-D4": 123.8}, {"member": "Ni(CH2CHCH2)Cp + AlCl3 → NiCpCl + Al(CH2CHCH2)Cl2 (Cp is cyclopentadienyl, C5H5) (NiCpCl as a triplet)", "note": "Its own record has doubts.", "ωB97M-V": 59.2, "PW6B95-D3(BJ)": 56.5, "PBE0-D3(BJ)": 54.9, "r²SCAN-D4": 98.8}, {"member": "Pt(CH2CHCH2)2 + AlCl3 → Pt(CH2CHCH2)Cl + Al(CH2CHCH2)Cl2", "note": "Its own record has doubts.", "ωB97M-V": 116.5, "PW6B95-D3(BJ)": 109.1, "PBE0-D3(BJ)": 112.1, "r²SCAN-D4": 111.2}, {"member": "Rh(CH2CHCH2)(CO)2 + AlCl3 → RhCl(CO)2 + Al(CH2CHCH2)Cl2", "note": "Its own record has doubts.", "ωB97M-V": 163.1, "PW6B95-D3(BJ)": 160.9, "PBE0-D3(BJ)": 159.6, "r²SCAN-D4": 164.1}, {"member": "Rh(CH2CHCH2)3 + AlCl3 → Rh(CH2CHCH2)2Cl + Al(CH2CHCH2)Cl2", "note": "Its own record has doubts.", "ωB97M-V": 91.6, "PW6B95-D3(BJ)": 86.7, "PBE0-D3(BJ)": 89.3, "r²SCAN-D4": 94.9}, {"member": "Ru(CH2CHCH2)2(cod) + AlCl3 → Ru(CH2CHCH2)(cod)Cl + Al(CH2CHCH2)Cl2 (cod is 1,5-cyclooctadiene, C8H12)", "ωB97M-V": 126.9, "PW6B95-D3(BJ)": 118.8, "PBE0-D3(BJ)": 117.6, "r²SCAN-D4": 117.7}], "agreement": {"margin": 4.0, "all methods": {"on_each_member's_sign": {"agree": 10, "disagree": 0}, "on_each_pair's_order": {"agree": 31, "disagree": 12, "too_close_to_tell": 2}}, "PW6B95-D3(BJ) against ωB97M-V": {"on_each_member's_sign": {"agree": 10, "disagree": 0}, "on_each_pair's_order": {"agree": 42, "disagree": 1, "too_close_to_tell": 2}, "mean_difference": -1.72, "mean_absolute_difference_as_percent_of_the_mean_size": 5.0, "mean_absolute_difference_in_changes_between_members_as_percent_of_their_mean_size": 14.9}, "PBE0-D3(BJ) against ωB97M-V": {"on_each_member's_sign": {"agree": 10, "disagree": 0}, "on_each_pair's_order": {"agree": 41, "disagree": 1, "too_close_to_tell": 3}, "mean_difference": -0.13, "mean_absolute_difference_as_percent_of_the_mean_size": 5.2, "mean_absolute_difference_in_changes_between_members_as_percent_of_their_mean_size": 17.0}, "r²SCAN-D4 against ωB97M-V": {"on_each_member's_sign": {"agree": 10, "disagree": 0}, "on_each_pair's_order": {"agree": 33, "disagree": 11, "too_close_to_tell": 1}, "mean_difference": 12.4, "mean_absolute_difference_as_percent_of_the_mean_size": 16.1, "mean_absolute_difference_in_changes_between_members_as_percent_of_their_mean_size": 58.2}}}, {"quantity": "the enthalpy of the fastest path's highest saddle over the free reactants at 298 K, in kJ/mol", "methods_and_checks": ["Single points in def2-TZVPD in PySCF, on ωB97X-D3(BJ) structures (or in a few cases ωB97X-V's) that the learned potential OrbMol-v2 proposed, with harmonic thermal terms. Each is one reaction of free molecules in the gas, which was listed by rule, and the pair may react faster in another way. Against measurements on small molecules, ωB97M-V missed three of our five marks. Its reaction enthalpies are off by 7 kJ/mol on average (8%) in 27 cases with no transition metal, which passed, and by 20 (24%) in 14 with one, which missed. Its 16 rates of abstraction are off threefold on average, which passed. Its 12 other rates are off twentyfold, and their changes between like cases by 106%, which missed. The worst are its only two of transition metals: Ti(NMe2)4 with NH3 is ten million times too slow, for no known reason, and Fe(CO)4 with H2, which changes spin, 20,000 times too fast. Its 20 activation energies are off by 7 kJ/mol (42%), which missed. In that order CCSD(T), which lacks that Ti case, is off by 6%, 16%, elevenfold, eightfold and 21%. Four more cases have no calculated rate. Nearly all the rates are of silanes and germanes, and none is of Mo, W, Ru, Rh or Ir, nor of an exchange between centres, a silylation, an addition to an oxo or a transfer of O."], "members": [{"member": "Co(CH2CHCH2)(CO)3 + AlCl3 → CoCl(CO)3 + Al(CH2CHCH2)Cl2 (CoCl(CO)3 as a triplet)", "note": "Its own record has doubts.", "ωB97M-V": -13.6, "PW6B95-D3(BJ)": -17.4, "PBE0-D3(BJ)": -7.7, "r²SCAN-D4": 18.9}, {"member": "Mo(CH2CHCH2)Cp(CO)2 + AlCl3 → MoCpCl(CO)2 + Al(CH2CHCH2)Cl2 (Cp is cyclopentadienyl, C5H5)", "ωB97M-V": 22.5, "PW6B95-D3(BJ)": 25.3, "PBE0-D3(BJ)": 26.0, "r²SCAN-D4": 30.3}, {"member": "Ni(CH2CHCH2)2 + AlCl3 → Ni(CH2CHCH2)Cl + Al(CH2CHCH2)Cl2", "note": "Its own record has doubts.", "ωB97M-V": -45.7, "PW6B95-D3(BJ)": -46.8, "PBE0-D3(BJ)": -44.6, "r²SCAN-D4": -35.3}, {"member": "Pt(CH2CHCH2)2 + AlCl3 → Pt(CH2CHCH2)Cl + Al(CH2CHCH2)Cl2", "note": "Its own record has doubts.", "ωB97M-V": -38.7, "PW6B95-D3(BJ)": -43.2, "PBE0-D3(BJ)": -41.8, "r²SCAN-D4": -39.4}, {"member": "Rh(CH2CHCH2)(CO)2 + AlCl3 → RhCl(CO)2 + Al(CH2CHCH2)Cl2", "note": "Its own record has doubts.", "ωB97M-V": -28.4, "PW6B95-D3(BJ)": -29.5, "PBE0-D3(BJ)": -31.2, "r²SCAN-D4": -27.4}, {"member": "Rh(CH2CHCH2)3 + AlCl3 → Rh(CH2CHCH2)2Cl + Al(CH2CHCH2)Cl2", "note": "Its own record has doubts.", "ωB97M-V": -55.1, "PW6B95-D3(BJ)": -61.3, "PBE0-D3(BJ)": -56.5, "r²SCAN-D4": -49.6}, {"member": "Ru(CH2CHCH2)2(cod) + AlCl3 → Ru(CH2CHCH2)(cod)Cl + Al(CH2CHCH2)Cl2 (cod is 1,5-cyclooctadiene, C8H12)", "ωB97M-V": 10.3, "PW6B95-D3(BJ)": 3.6, "PBE0-D3(BJ)": 3.8, "r²SCAN-D4": 5.6}], "agreement": {"margin": 4.0, "all methods": {"on_each_member's_sign": {"agree": 5, "disagree": 1, "too_close_to_tell": 1}, "on_each_pair's_order": {"agree": 19, "disagree": 2}}, "PW6B95-D3(BJ) against ωB97M-V": {"on_each_member's_sign": {"agree": 6, "disagree": 0, "too_close_to_tell": 1}, "on_each_pair's_order": {"agree": 20, "disagree": 0, "too_close_to_tell": 1}, "mean_difference": -2.94, "mean_absolute_difference_as_percent_of_the_mean_size": 12.2, "mean_absolute_difference_in_changes_between_members_as_percent_of_their_mean_size": 11.4}, "PBE0-D3(BJ) against ωB97M-V": {"on_each_member's_sign": {"agree": 6, "disagree": 0, "too_close_to_tell": 1}, "on_each_pair's_order": {"agree": 20, "disagree": 0, "too_close_to_tell": 1}, "mean_difference": -0.471, "mean_absolute_difference_as_percent_of_the_mean_size": 11.3, "mean_absolute_difference_in_changes_between_members_as_percent_of_their_mean_size": 14.7}, "r²SCAN-D4 against ωB97M-V": {"on_each_member's_sign": {"agree": 6, "disagree": 1}, "on_each_pair's_order": {"agree": 19, "disagree": 2}, "mean_difference": 7.4, "mean_absolute_difference_as_percent_of_the_mean_size": 29.2, "mean_absolute_difference_in_changes_between_members_as_percent_of_their_mean_size": 38.0}}}]}